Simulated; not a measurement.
{"reaction": "Ni(CH3)Cl + Al(CH3)3 → Ni(CH3)2 + Al(CH3)2Cl", "what": "Exchange of ligands in the gas: Cl on Ni changes places with CH3 on the Al of Al(CH3)3.", "about": "One reaction of two uncharged molecules in the gas. The first is a precursor for atomic layer or chemical vapour deposition, a fragment of one or the product of its earlier exchanges, and the other a co-reactant, etchant, by-product or radical that it may meet. Such reactions run where doses overlap, and are only analogues of those on a surface. The reaction was listed by rule, so the same pair may react faster in another way, and its molecules may never have been made. Each is taken as a monomer, though some, such as BH3 and many of Al's, dimerise. Formulas show which atoms are joined, and no multiple bonds.", "method": {"program": "PySCF 2.15.1, in Gaussian basis sets with density fitting. Elements beyond Kr have scalar-relativistic core potentials, and lighter ones no relativity.", "search": "The learned potential OrbMol-v2 searched each molecule's shapes, conformers and spins. It sought the path from random guesses with the bonds half made, and by drawing the free molecules together, and followed each saddle down on both sides. Isomers of one complex are taken to interconvert freely.", "structures": "The lowest few forms of each molecule and the lowest path's saddles were relaxed in ωB97X-D3(BJ), in def2-TZVP with def2-SVP on C and H. So were that path's intermediates, and the reactants' complex and the deepest one where the potential binds them by over 34 kJ/mol, in one whole spin. That functional also gave the harmonic vibrations (by finite differences), the dipoles, the Mayer bond orders and the Hirshfeld charges, whose free atoms are spherical, spin-restricted Hartree–Fock ones.", "energies": "Single points on those structures in def2-TZVPD, with no counterpoise correction. ωB97M-V is the main method, and each molecule has the spin that is lowest in it. Open shells are unrestricted, and so is a singlet saddle, pair's complex or molecule with a partly filled d shell, where ωB97X-D3(BJ) finds that lower. Those states were tested for stability only in that functional, from which the others start. The d⁰ molecules of Cr, Ru and Os were tested too, unless a doubt says otherwise, but are taken as open shells only where all four functionals prefer that by 8 kJ/mol or more, since exact exchange favours it. Other singlet molecules are restricted and untested. r²SCAN has no exact exchange, and usually puts barriers too low. Spin–orbit coupling is left out, but for the levels of free O, OH and halogen atoms, which are from separate first-order PBE0 runs in our DFT code.", "CCSD(T)": "On restricted Hartree–Fock orbitals with a frozen core, in def2-TZVPP, plus MP2's change on going to def2-QZVPP. It isn't extrapolated to a complete basis. Transition metals' outer s and p shells, and the d shells of Ga to Br and In to I, are correlated in these valence bases with no counterpoise correction, which overbinds their saddles and complexes (by up to 26 kJ/mol, or 39%, in a few tests in MP2).", "thermal_terms": "Ideal gases at 1 bar, of rigid rotors with unscaled harmonic vibrations, each in one conformer. The entropy of modes under about 100 cm⁻¹ is damped by Grimme's formula. All the methods share these terms.", "rates": "Transition-state theory from the free reactants over each saddle, with Eckart's tunnelling. That is in series with their meeting, as hard spheres 5 Å across, and with the products' parting, by detailed balance with such a meeting (or for a single product, with its falling apart at kT/h). They're forward rates, in the limit of high pressure, with any complex in a steady state. An error of 10 kJ/mol changes one eightfold at 300 °C. The shared entropies' error can be tenfold too, and isn't in the spread."}, "known_errors": ["Against measurements on small molecules, ωB97M-V missed three of our five marks. Its reaction enthalpies are off by 7 kJ/mol on average (8%) in 27 cases with no transition metal, which passed, and by 20 (24%) in 14 with one, which missed. Its 16 rates of abstraction are off threefold on average, which passed. Its 12 other rates are off twentyfold, and their changes between like cases by 106%, which missed. The worst are its only two of transition metals: Ti(NMe2)4 with NH3 is ten million times too slow, for no known reason, and Fe(CO)4 with H2, which changes spin, 20,000 times too fast. Its 20 activation energies are off by 7 kJ/mol (42%), which missed. In that order CCSD(T), which lacks that Ti case, is off by 6%, 16%, elevenfold, eightfold and 21%. Four more cases have no calculated rate. Nearly all the rates are of silanes and germanes, and none is of Mo, W, Ru, Rh or Ir, nor of an exchange between centres, a silylation, an addition to an oxo or a transfer of O.", "In 47 random cases with a rate, most of them small, a separate search from other random starts gave one over ten times higher in 1 (2%), by 300,000 times, and over ten times lower in 2.", "DFT refines only the potential's lowest saddle for a stage, unless that fails. "], "molecules": {"Ni(CH3)Cl": {"spin": "triplet", "other_spins_over_it_kJ_mol": {"singlet, as one determinant that mixes spins (⟨S²⟩ is 0.72 in ωB97M-V), so the pure spin's gap can be twice this": {"ωB97M-V": 41.3, "PW6B95-D3(BJ)": 36.0, "PBE0-D3(BJ)": 41.9, "r²SCAN-D4": 31.2}}, "reacting_bonds": ["Ni–Cl 2.12 Å, order 0.97"], "charges_e": ["Ni +0.45"], "dipole_D": 3.09, "symmetry_number": 1}, "Al(CH3)3": {"spin": "singlet", "reacting_bonds": ["Al–C 1.96 Å, order 1.05"], "dipole_D": 0.01, "symmetry_number": 6}, "Ni(CH3)2": {"spin": "triplet", "other_spins_over_it_kJ_mol": {"singlet": {"ωB97M-V": 3.8, "PW6B95-D3(BJ)": -1.5, "PBE0-D3(BJ)": 6.0, "r²SCAN-D4": -21.9}}, "reacting_bonds": ["Ni–C 1.95 Å, order 1.02"], "charges_e": ["Ni +0.39"], "dipole_D": 1.39, "symmetry_number": 2}, "Al(CH3)2Cl": {"spin": "singlet", "reacting_bonds": ["Al–Cl 2.11 Å, order 1.14"], "charges_e": ["Al +0.58"], "dipole_D": 2.18, "symmetry_number": 2}}, "reaction_enthalpy_at_298_K_kJ_mol": {"ωB97M-V": -3.0, "PW6B95-D3(BJ)": -2.7, "PBE0-D3(BJ)": -2.1, "r²SCAN-D4": -8.4, "CCSD(T)": -4.2, "range": "6.3 kJ/mol, of values near zero", "signs": "agree"}, "of_which_zero_point_kJ_mol": 0.5, "reaction_entropy_at_298_K_J_mol_K": 2.0, "ωB97M-V_reaction_free_energy_at_1_bar_kJ_mol": {"100 °C": -3.9, "200 °C": -4.4, "300 °C": -4.9, "400 °C": -5.4}, "paths": [{"whole_spin": "triplet", "tries": 64, "path": "The lowest found. A lower one may exist.", "stages": [{"no_barrier": "On the potential the free reactants can fall together into an intermediate with both the old and the new bonds with no barrier. ωB97X-D3(BJ) single points at 25 places on that approach, from +3 to -149 kJ/mol over those molecules in their lowest spins, show none over 4 kJ/mol, though one between two of them wouldn't show, and that functional and basis tend to bind more than ωB97M-V does."}, {"saddle_between": "an intermediate with both the old and the new bonds and the products' complex, by descents in DFT", "imaginary_mode_cm-1": "44i", "enthalpy_over_the_free_reactants_at_298_K_kJ_mol": {"ωB97M-V": -33.9, "PW6B95-D3(BJ)": -35.7, "PBE0-D3(BJ)": -36.5, "r²SCAN-D4": -40.5, "range": "6.6 kJ/mol, 18% of their mean size", "signs": "agree"}, "of_which_zero_point_kJ_mol": 6.7, "entropy_at_298_K_J_mol_K": -169.2, "parting": ["Ni–Cl 4.05 Å, order 0.00", "Al–C 2.50 Å, order 0.30"], "forming": ["Ni–C 1.97 Å, order 0.91", "Al–Cl 2.15 Å, order 1.05"], "charge_on_the_first_reactants_atoms_e": 0.01, "spin_on_them": 1.88, "structure_Å": "Ni 0.00 0.00 0.00; C -1.91 0.26 -0.20; H -2.14 0.68 -1.19; H -2.26 0.96 0.57; H -2.44 -0.70 -0.08; Cl 3.33 1.78 -1.49; Al 3.67 -0.30 -1.94; C 3.40 -0.82 -3.79; H 2.56 -0.28 -4.27; H 3.20 -1.90 -3.89; H 4.30 -0.60 -4.39; C 4.94 -1.21 -0.76; H 4.87 -0.85 0.29; H 5.97 -1.02 -1.10; H 4.79 -2.30 -0.75; C 1.49 -0.94 -0.89; H 1.42 -2.03 -0.96; H 1.49 -0.48 -1.89; H 2.34 -0.65 -0.24"}], "lowest_complexes_found": [{"what": "an intermediate with both the old and the new bonds", "enthalpy_over_the_free_reactants_at_298_K_kJ_mol": {"ωB97M-V": -122.8, "PW6B95-D3(BJ)": -131.3, "PBE0-D3(BJ)": -128.6, "r²SCAN-D4": -142.2, "range": "19.4 kJ/mol, 15% of their mean size", "signs": "agree"}, "entropy_at_298_K_J_mol_K": -185.3, "parting": ["Ni–Cl 2.39 Å, order 0.46", "Al–C 2.03 Å, order 0.78"], "forming": ["Ni–C 2.32 Å, order 0.35", "Al–Cl 2.27 Å, order 0.67"], "other_bonds_between_the_two": ["Ni–Al 2.38 Å, order 0.22", "Ni–C 2.32 Å, order 0.35"], "charge_on_the_first_reactants_atoms_e": -0.04, "spin_on_them": 1.83}, {"what": "the reactants' complex", "enthalpy_over_the_free_reactants_at_298_K_kJ_mol": {"ωB97M-V": -116.5, "PW6B95-D3(BJ)": -124.3, "PBE0-D3(BJ)": -124.5, "r²SCAN-D4": -142.0, "range": "25.5 kJ/mol, 20% of their mean size", "signs": "agree"}, "entropy_at_298_K_J_mol_K": -192.3, "parting": ["Ni–Cl 2.15 Å, order 0.99", "Al–C 2.07 Å, order 0.68"], "forming": ["Ni–C 2.25 Å, order 0.46", "Al–Cl 4.38 Å, order 0.00"], "other_bonds_between_the_two": ["Ni–Al 2.23 Å, order 0.39", "Ni–C 2.25 Å, order 0.46", "C–Al 2.07 Å, order 0.68"], "charge_on_the_first_reactants_atoms_e": -0.11, "spin_on_them": 1.79}]}], "rates": {"°C": [100, 200, 300, 400], "log10_rate_constant_cm3_per_molecule_and_s": {"ωB97M-V": [-10.5, -11.3, -11.8, -12.1], "PW6B95-D3(BJ)": [-10.3, -11.1, -11.6, -11.9], "PBE0-D3(BJ)": [-10.2, -11.0, -11.5, -11.9], "r²SCAN-D4": [-9.8, -10.6, -11.2, -11.6], "range": [0.7, 0.7, 0.6, 0.5]}, "ωB97M-V_log10_chance_per_collision": [-1.1, -1.9, -2.4, -2.7], "ωB97M-V_limited_at_300_°C_by": "a saddle", "ωB97M-V_tunnelling_factor_at_the_highest_saddle": [1.0, 1.0, 1.0, 1.0]}, "doubts": ["Some of these results are doubtful; see the notes after them."], "notes_on_the_results": {"doubts": ["CCSD(T) is unsure for Ni(CH3)2, whose T1 diagnostic is 0.050.", "Ni(CH3)2 is lower as a singlet in r²SCAN-D4 (22 kJ/mol), but every method's values are for the triplet.", "Its highest saddle lies below the free reactants in electronic energy, where transition-state theory overstates the rate."]}, "run_times": ["search over shapes, conformers and spins, with the learned potential OrbMol-v2, 4 runs (6 to 13 atoms): 26 to 34 s each on 4 vCPUs (AMD EPYC).", "ωB97X-D3(BJ) relaxations and vibrations, and single points in four functionals, in PySCF (6 atoms): 515 s on 16 vCPUs (AMD EPYC).", "ωB97X-D3(BJ) relaxations and vibrations, and single points in four functionals, in PySCF, 2 runs (10 to 13 atoms): 141 to 320 s each on 4 vCPUs (AMD EPYC).", "ωB97X-D3(BJ) relaxations and vibrations, and single points in four functionals, in PySCF (9 atoms): 678 s on 8 vCPUs (AMD EPYC).", "search for a reaction's path, with the learned potential OrbMol-v2 (19 atoms): 580 s on 16 vCPUs (AMD EPYC).", "ωB97X-D3(BJ) single points along a path, in PySCF (19 atoms): 2,939 s on 8 vCPUs (AMD EPYC).", "ωB97X-D3(BJ) single points along a path, and a saddle search from its top, in PySCF (19 atoms): 12,916 s on 8 vCPUs (Intel Xeon).", "ωB97X-D3(BJ) relaxation of a complex, its vibrations, and single points in four functionals, in PySCF, 2 runs (19 atoms): 2,737 to 4,126 s each on 8 vCPUs (AMD EPYC, Intel Xeon).", "CCSD(T) in a triple-zeta basis, and MP2 in that and a quadruple-zeta one, in PySCF, 4 runs (6 to 13 atoms): 167 to 1,684 s each on 8 vCPUs (AMD EPYC, Intel Xeon)."]}